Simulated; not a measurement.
{"material": "Fm-3m Pd(100) on I-4 Cu₂ZnGeTe₄(001)", "family": "metals on semiconductors and insulators", "design": {"substrate": "Cu2ZnGeTe4", "film": "Pd", "fit": 1}, "method": "One abrupt interface between two stoichiometric slabs in vacuum, at 0 K, with the film strained to the substrate. Indices are on the axes of each space group's standard setting. Each crystal was relaxed beforehand in r²SCAN+rVV10 in VASP. The learned potential PET-MAD ranked its faces and endings, and with D3 chose the arrangement, and but for magnetic metals and some other magnets set the film's thinning and inner displacements and each slab's far face, which DFT holds as they are. r²SCAN+rVV10 in our DFT code (PAW, 480 eV, dipole correction) relaxed up to 6 Å on each side of the interface, and the same atoms of each slab alone, for up to three pairs of endings. The values are those of the pair with the highest work of separation less the cost of its two cuts, which is the potential's less what the bare slabs gain in DFT. Band edges are those of the unstrained bulk crystals in HSE06, plus any spin–orbit shift from r²SCAN in VASP, lined up by the atoms' potentials in each slab's middle, and followed to the interface along any field there.", "check_against_measurements": {"summary": "The barriers were compared with published measurements on 249 pairs, whatever face was measured and with a pair's two barriers related by its measured gap, and were 0.45 eV off for electrons and 0.53 for holes (root mean square), with the largest misses on wide gaps. Their differences between two substrates under one metal beat predicting none, though for electrons only narrowly without the gaps of over 5 eV, but those between two metals on one substrate didn't: they were 0.44 eV off against 0.38, though 70% of those measured at 0.2 eV or more had the right sign. The works were compared with those of 62 pairs, mostly from liquid drops on ceramics or glass and then raised by 28% (the median by which the solid metals' calculated surface energies exceed their liquids' measured surface tensions), and were 0.76 J/m² too high on average, most of all on nitrides, SiC and diamond, and their differences were worse than predicting none (1.04 against 0.54 J/m²). The dipole is unchecked. Where two metals' barriers were calculated to differ by 0.65 eV or more, the measured difference was typically a third of that, so a ranking of metals is the calculation's, and may not hold in real contacts. The 25 electron barriers that were calculated at 0.6 eV or less, with 1.5 eV or more for holes, were 0.5 eV too low on average. About a fifth of the library was added after this comparison: most of its magnets, ordered alloys and semimetals, every crystal of over 24 atoms, and those with Pr, Nd or a noble gas. Eleven electron barriers with those metals, seven of them Cr's, were then 0.77 eV off, or 0.43 without Cr on BN, which was 2.2 eV too low. Three more were stopped unfinished.", "properties": {"electron barrier": {"bar": "missed, with an error in a change of substrate of 0.63 eV, against a bar of 0.40 and 1.31 for predicting no change", "least_change_taken_as_resolved": "0.65 eV"}, "hole barrier": {"bar": "missed, with an error in a change of substrate of 0.80 eV, against a bar of 0.40 and 1.71 for predicting no change", "least_change_taken_as_resolved": "0.8 eV"}}, "failed": {"a barrier's change between two metals on one substrate": "an error of 0.44 eV, against a bar of 0.40 and 0.38 for predicting no change", "work of separation": "an error in a change of 1.04 J/m², against a bar of 0.45 and 0.54 for predicting no change"}}, "warnings": ["Spin–orbit coupling may close or invert Cu₂ZnGeTe₄'s gap, which these edges don't allow for, so they may be out by a few tenths of an eV.", "Nothing tests how far the two crystals would react in time, or whether this interface could be grown. Other faces, endings or oxygen contents can give very different values."], "caution": "Some of these results are doubtful; see the notes after them.", "substrate": {"formula": "Cu2ZnGeTe4", "space_group": "I-4", "lattice_lengths_A": [5.994, 5.994, 11.93], "face": "(001)", "cells_in_the_ending": 2, "outer_planes_before_relaxing": "CuGe, Te₄ at 1.5 Å, Cu₂Zn₂ at 3.0 Å", "on_the_relaxed_bare_face": "each element's outermost atom lies at a depth of 0.0 Å for Ge, 0.2 Å for Te, 0.4 Å for Cu and 1.7 Å for Zn", "hse06_gap_eV": 0.39, "r2scan_rvv10_gap_without_spin_orbit_coupling_eV": 0.04, "spin_orbit_coupling_included": true, "bare_ionisation_energy_eV": 5.48, "bare_electron_affinity_eV": 5.09}, "film": {"formula": "Pd", "space_group": "Fm-3m", "lattice_lengths_A": [3.897, 3.897, 3.897], "face": "(100)", "cells_in_the_ending": 1, "outer_planes_before_relaxing": "Pd, Pd at 1.9 Å", "note": "The lattice lengths are the unstrained crystal's, and the bare levels the strained film's.", "bare_work_function_eV": 5.11}, "fit": "9 cells of Pd(100) on 2 of Cu₂ZnGeTe₄(001), with [01-1] along [110], in 71.9 Å² and 118 atoms; the film is strained by +2.5% and +2.5% in the plane and −4.0% along its normal", "values": {"electron_barrier_eV": 0.22, "hole_barrier_eV": 0.17, "work_of_separation_J_per_m2": 2.61, "shortest_distance_across_A": 2.41, "interface_dipole_eV": -0.21}, "standard_errors": {"electron_barrier_eV": 0.2, "hole_barrier_eV": 0.2, "interface_dipole_eV": 0.2}, "definitions": {"electron_barrier_eV": "The substrate's conduction edge less the Fermi level.", "hole_barrier_eV": "The Fermi level less the substrate's valence edge.", "work_of_separation_J_per_m2": "The energy to part the interface into two relaxed slabs, with the film still strained.", "shortest_distance_across_A": "The shortest distance between an atom of the substrate and one of the film.", "interface_dipole_eV": "How far joining raises the film's levels against the substrate's, from where a common vacuum level puts them.", "standard_errors": "Rough allowances for tied endings, a field in a slab, charge in r²SCAN's bands or a semimetal's gap on the k-mesh. They aren't statistical, and leave out the method's own error."}, "search": ["the learned potential PET-MAD, with D3's dispersion, relaxed 32 placings, and has a work of separation of 2.63 J/m² for this one", "Cu₂ZnGeTe₄(001) is made neutral by a partly filled outer plane, and ends, before relaxing and in 2 cells of its face, in CuGe, Te₄ at 1.5 Å, Cu₂Zn₂ at 3.0 Å"], "other_endings": [], "bonding": "shortest distance across 2.41 Å (Pd–Ge, the film's atom first); contacts within 1.17 times their covalent radii and 0.7 Å of both atoms' shortest: Pd–Ge 5.6 per nm² at 2.41–2.50 Å, Pd–Zn 5.6 per nm² at 2.52–2.82 Å, Pd–Te 16.7 per nm² at 2.55–2.79 Å, Pd–Cu 5.6 per nm² at 2.59–2.64 Å", "structure": {"cell_A": [[5.994, 5.994, 0.0], [-5.994, 5.994, 0.0], [0.0, 0.0, 46.08]], "symbols": "Cu Ge Te Te Te Te Cu Zn Cu Zn Te Te Te Te Cu Ge Cu Ge Te Te Te Te Cu Zn Cu Zn Te Te Te Te Cu Ge Cu Ge Te Te Te Te Cu Zn Cu Zn Te Te Te Te Cu Ge Cu Ge Te Te Te Te Cu Zn Cu Zn Te Te Te Te Cu Ge Pd Pd Pd Pd Pd Pd Pd Pd Pd Pd Pd Pd Pd Pd Pd Pd Pd Pd Pd Pd Pd Pd Pd Pd Pd Pd Pd Pd Pd Pd Pd Pd Pd Pd Pd Pd Pd Pd Pd Pd Pd Pd Pd Pd Pd Pd Pd Pd Pd Pd Pd Pd Pd Pd", "substrate_atoms": 64, "positions_from_the_learned_potential_A": [[3.64, 6.53, 7.97], [1.37, 9.97, 6.85], [1.09, 2.09, 7.17], [-1.35, 10.32, 7.16], [1.43, 7.29, 6.96], [-1.07, 3.93, 7.19], [2.97, 3.02, 8.67], [0.06, 0.18, 8.66], [2.91, 8.94, 8.59], [-0.08, 5.89, 8.68], [-1.58, 1.62, 10.26], [1.46, 10.46, 10.14], [-1.52, 7.54, 10.13], [1.53, 4.44, 10.22], [0.0, 3.0, 11.7], [-3.0, 5.99, 11.7], [0.0, 8.99, 11.7], [3.0, 5.99, 11.7], [-1.43, 10.49, 13.21], [1.43, 1.49, 13.21], [-1.43, 4.5, 13.21], [1.43, 7.49, 13.21], [-0.0, 0.0, 14.68], [-3.0, 8.99, 14.68], [0.0, 5.99, 14.68], [-3.0, 3.0, 14.68], [1.49, 4.56, 16.16], [-1.49, 7.43, 16.16], [-4.5, 4.56, 16.16], [4.5, 7.43, 16.16], [3.0, 5.99, 17.67], [-0.0, 8.99, 17.67], [-3.0, 5.99, 17.67], [-0.0, 3.0, 17.67], [-4.43, 7.5, 19.17], [4.43, 4.49, 19.17], [1.56, 7.5, 19.17], [-1.56, 4.49, 19.17], [-3.0, 8.99, 20.65], [-0.0, 0.0, 20.65], [3.0, 8.99, 20.65], [0.0, 5.99, 20.65], [-1.5, 1.56, 22.12], [1.5, 10.42, 22.12], [-1.5, 7.56, 22.12], [1.5, 4.43, 22.12], [0.0, 3.0, 23.63], [-3.0, 5.99, 23.63], [0.0, 8.99, 23.63], [3.0, 5.99, 23.63], [-1.58, 10.32, 25.1], [1.6, 1.64, 25.24], [-1.46, 4.46, 25.14], [1.28, 7.41, 25.11], [0.05, 11.89, 26.14], [1.57, 2.13, 28.18], [0.04, 5.78, 26.79], [2.92, 8.89, 26.46], [2.32, 4.8, 27.71], [-0.81, 8.16, 28.09], [-4.52, 4.53, 28.01], [4.52, 7.25, 27.7], [-2.55, 6.26, 28.29], [-0.66, 4.4, 28.63], [-0.63, 4.3, 39.23], [-2.62, 4.3, 37.39], [-0.63, 4.3, 35.54], [-2.63, 4.28, 33.68], [-0.65, 4.28, 31.83], [-2.66, 4.25, 29.96], [1.37, 6.3, 39.23], [-0.63, 6.3, 37.39], [1.37, 6.3, 35.54], [-0.62, 6.3, 33.68], [1.42, 6.35, 31.82], [-0.56, 6.35, 30.03], [3.37, 8.3, 39.23], [1.37, 8.3, 37.39], [3.37, 8.3, 35.54], [1.38, 8.3, 33.69], [3.35, 8.25, 31.76], [1.37, 8.31, 29.72], [1.37, 2.3, 39.23], [-0.63, 2.3, 37.39], [1.37, 2.3, 35.54], [-0.64, 2.29, 33.68], [1.36, 2.27, 31.86], [-0.56, 2.29, 29.83], [3.37, 4.3, 39.23], [1.37, 4.3, 37.39], [3.37, 4.3, 35.54], [1.37, 4.31, 33.67], [3.42, 4.34, 31.82], [1.36, 4.26, 30.02], [5.37, 6.3, 39.23], [3.37, 6.3, 37.39], [5.37, 6.3, 35.54], [3.38, 6.3, 33.69], [5.33, 6.29, 31.77], [3.29, 6.26, 29.73], [-2.62, 6.3, 39.23], [-4.62, 6.3, 37.39], [-2.62, 6.3, 35.54], [-4.64, 6.29, 33.69], [-2.62, 6.3, 31.87], [-4.62, 6.33, 29.95], [-0.63, 8.3, 39.23], [-2.62, 8.3, 37.39], [-0.63, 8.3, 35.54], [-2.62, 8.31, 33.69], [-0.6, 8.35, 31.84], [-2.65, 8.33, 29.97], [1.37, 10.3, 39.23], [-0.63, 10.3, 37.39], [1.37, 10.29, 35.54], [-0.62, 10.31, 33.7], [1.34, 10.28, 31.81], [-0.65, 10.33, 29.78]], "relaxed_positions_A": [[3.64, 6.53, 7.97], [1.37, 9.97, 6.85], [1.09, 2.09, 7.17], [-1.35, 10.32, 7.16], [1.43, 7.29, 6.96], [-1.07, 3.93, 7.19], [2.97, 3.02, 8.67], [0.06, 0.18, 8.66], [2.91, 8.94, 8.59], [-0.08, 5.89, 8.68], [-1.58, 1.62, 10.26], [1.46, 10.46, 10.14], [-1.52, 7.54, 10.13], [1.53, 4.44, 10.22], [0.0, 3.0, 11.7], [-3.0, 5.99, 11.7], [0.0, 8.99, 11.7], [3.0, 5.99, 11.7], [-1.43, 10.49, 13.21], [1.43, 1.49, 13.21], [-1.43, 4.5, 13.21], [1.43, 7.49, 13.21], [0.0, 0.0, 14.68], [-3.0, 8.99, 14.68], [0.0, 5.99, 14.68], [-3.0, 3.0, 14.68], [1.49, 4.56, 16.16], [-1.49, 7.43, 16.16], [-4.5, 4.56, 16.16], [4.5, 7.43, 16.16], [3.0, 5.99, 17.67], [0.0, 8.99, 17.67], [-3.0, 5.99, 17.67], [0.0, 3.0, 17.67], [-4.43, 7.5, 19.17], [4.43, 4.49, 19.17], [1.56, 7.5, 19.17], [-1.56, 4.49, 19.17], [-3.0, 8.99, 20.65], [0.0, 0.0, 20.65], [3.0, 8.99, 20.65], [0.0, 5.99, 20.65], [-1.5, 1.56, 22.12], [1.5, 10.42, 22.12], [-1.5, 7.56, 22.12], [1.5, 4.43, 22.12], [0.0, 3.0, 23.63], [-3.0, 5.99, 23.63], [0.0, 8.99, 23.63], [3.0, 5.99, 23.63], [-1.59, 10.33, 25.08], [1.59, 1.62, 25.22], [-1.44, 4.48, 25.14], [1.31, 7.43, 25.1], [0.04, 11.88, 26.15], [1.52, 2.14, 28.25], [0.04, 5.84, 26.79], [2.93, 8.91, 26.51], [2.26, 4.8, 27.75], [-0.8, 8.16, 28.12], [-4.55, 4.54, 28.02], [4.53, 7.24, 27.74], [-2.57, 6.28, 28.36], [-0.65, 4.4, 28.62], [-0.63, 4.3, 39.28], [-2.62, 4.3, 37.44], [-0.63, 4.3, 35.59], [-2.64, 4.28, 33.73], [-0.66, 4.28, 31.89], [-2.65, 4.27, 29.98], [1.37, 6.3, 39.28], [-0.63, 6.3, 37.44], [1.37, 6.3, 35.59], [-0.62, 6.3, 33.73], [1.42, 6.36, 31.85], [-0.58, 6.33, 30.05], [3.37, 8.3, 39.28], [1.37, 8.3, 37.44], [3.37, 8.3, 35.59], [1.38, 8.3, 33.75], [3.34, 8.24, 31.8], [1.36, 8.33, 29.72], [1.37, 2.3, 39.28], [-0.63, 2.3, 37.44], [1.37, 2.3, 35.59], [-0.65, 2.29, 33.73], [1.36, 2.26, 31.91], [-0.57, 2.3, 29.88], [3.37, 4.3, 39.28], [1.37, 4.3, 37.44], [3.37, 4.3, 35.59], [1.37, 4.31, 33.71], [3.41, 4.34, 31.87], [1.35, 4.26, 30.1], [5.37, 6.3, 39.28], [3.37, 6.3, 37.44], [5.37, 6.3, 35.59], [3.37, 6.3, 33.74], [5.32, 6.29, 31.82], [3.28, 6.25, 29.77], [-2.62, 6.3, 39.28], [-4.62, 6.3, 37.44], [-2.62, 6.3, 35.59], [-4.63, 6.28, 33.74], [-2.62, 6.3, 31.91], [-4.62, 6.32, 30.0], [-0.63, 8.3, 39.28], [-2.62, 8.3, 37.44], [-0.63, 8.3, 35.59], [-2.62, 8.31, 33.75], [-0.6, 8.34, 31.88], [-2.65, 8.34, 30.0], [1.37, 10.29, 39.28], [-0.63, 10.29, 37.44], [1.37, 10.29, 35.59], [-0.62, 10.31, 33.76], [1.35, 10.28, 31.85], [-0.63, 10.32, 29.83]], "largest_force_eV_per_A": 0.014}, "notes_on_the_results": {"known_limit": "Against measurements of liquid metals on crystals with a gap, this method's works of separation did worse than predicting no change. They are those of ideal, clean faces, and can be many times the measured ones, above all on diamond, SiC and nitrides. Our DFT code often warns that a k-mesh, which is shifted off Γ, lacks the crystal's symmetry. For 107 bulk crystals with that warning, the HSE06 gaps were within 0.1 eV of VASP's. Its effect on the slabs is untested. ", "warnings": ["Cu₂ZnGeTe₄'s bare levels, and so the dipole, are those of its partly filled plane, and may be far from a real surface's. So may the line-up, where the crystals hardly bond.", "The Fermi level has reached r²SCAN's own valence band, whose carriers hold it back, so the barriers are less sure. The edges are read just behind the relaxed atoms.", "The joined cell has rearranged, moving an atom of Zn in Cu₂ZnGeTe₄ by 2.4 Å, and another search could end elsewhere.", "Alone, the slab of Cu₂ZnGeTe₄ has rearranged, moving an atom of Cu by 1.7 Å. Its bare levels are that slab's, and the work is measured against it."]}, "run_times": ["structure search with the learned potential PET-MAD and D3 (118 atoms): 389 s on 16 vCPUs (AMD EPYC).", "r²SCAN+rVV10 potentials and edges of a bulk crystal in our DFT code (8 atoms): 10 s on 16 vCPUs (AMD EPYC).", "HSE06 band edges of a bulk crystal in our DFT code (8 atoms): 16 s on 16 vCPUs (AMD EPYC).", "r²SCAN+rVV10 relaxation of a slab in our DFT code, 3 runs (54 to 118 atoms): 58 to 376 s each on 16 vCPUs (AMD EPYC).", "r²SCAN+rVV10 single point of a slab in our DFT code, 3 runs (54 to 118 atoms): 61 to 352 s each on 16 vCPUs (AMD EPYC)."]}